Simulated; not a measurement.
{"series": "Single impacts of Ar at 15 eV on amorphous SiO₂ with 4.1 Si–CH₃ per nm², along the normal", "what_changes": "the aim", "about": "These values are gathered from the members' own records, and the series may have further members that aren't given here. A pair of members is compared in the methods that have both. The methods disagree on it if two put it in opposite orders, each by more than any stated margin, and it's otherwise too close to tell if one is within that margin. Signs are counted likewise. A percentage is null where the mean size is within the margin. Agreement between methods doesn't show that they're right.", "quantities": [{"quantity": "the share of its energy that the projectile takes away, in %", "methods_and_checks": ["Each value is from one trajectory of a neutral atom into a slab at rest, by Born–Oppenheimer dynamics in VASP in the functional that is named. It hasn't been checked against measurements. The periodic cells are small, which can change what leaves and the damage. Such cells were tested against much larger ones with Ar, on a learned potential. Where either cell lost an atom off its top, both lost as many in about 70%. The counts of broken bonds differed by 28% of their mean. Bonds are judged by distance."], "members": [{"member": "a point 0.1 Å from the highest Si atom", "note": "In r²SCAN: The Ar is reflected, and keeps 2.75 eV (18.3% of its energy). Nothing else leaves within 557 fs. No bond is left broken or new. Its own record lists a doubt.", "r²SCAN": 18.3}, {"member": "a point 0.1 Å from the middle of the widest gap between the top atoms", "note": "In r²SCAN: The Ar is reflected, and keeps 1.32 eV (8.8% of its energy). Nothing else leaves within 454 fs. No bond is left broken or new. Its own record lists a doubt.", "r²SCAN": 8.8}, {"member": "point 1 of an evenly scattered sequence", "note": "In r²SCAN: The Ar hasn't left by the end, when it's 0.1 Å beneath the host's top, with 0.2 eV of kinetic energy. Once relaxed it lies 0.5 Å beneath the host's top, 3.26 Å from the nearest H. Nothing leaves within 542 fs. Once relaxed, atoms of the slab that have moved by over 1 Å: 2 C and 14 H (the deepest began 1.2 Å beneath the host's top), of which 6 took a like atom's place (6 with no change of bonds, as when a group turns). The furthest move is 2.66 Å. Bonds between its remaining atoms that are broken: none. New ones: none. Its own record lists a doubt."}]}, {"quantity": "the projectile's greatest depth beneath the host's highest atom, in Å", "methods_and_checks": ["Each value is from one trajectory of a neutral atom into a slab at rest, by Born–Oppenheimer dynamics in VASP in the functional that is named. It hasn't been checked against measurements."], "members": [{"member": "a point 0.1 Å from the highest Si atom", "note": "Its own record lists a doubt.", "r²SCAN": -1.09}, {"member": "a point 0.1 Å from the middle of the widest gap between the top atoms", "note": "Its own record lists a doubt.", "r²SCAN": 2.34}, {"member": "point 1 of an evenly scattered sequence", "note": "Its own record lists a doubt.", "r²SCAN": 0.17}]}, {"quantity": "the greatest kinetic energy of any of the slab's atoms, in eV", "methods_and_checks": ["Each value is from one trajectory of a neutral atom into a slab at rest, by Born–Oppenheimer dynamics in VASP in the functional that is named. It hasn't been checked against measurements."], "members": [{"member": "a point 0.1 Å from the highest Si atom", "note": "Its own record lists a doubt.", "r²SCAN": 2.32}, {"member": "a point 0.1 Å from the middle of the widest gap between the top atoms", "note": "Its own record lists a doubt.", "r²SCAN": 1.72}, {"member": "point 1 of an evenly scattered sequence", "note": "Its own record lists a doubt.", "r²SCAN": 2.53}]}, {"quantity": "the potential energy at the step with the greatest force on the projectile, in eV", "methods_and_checks": ["Single points in VASP on structures from one r²SCAN trajectory for each member, counted from the slab at rest and the projectile far away. All the methods share those structures, and what an impact leaves is partly chance, so their agreement doesn't make a jump between members a trend. No such energy has been checked against a measurement."], "members": [{"member": "a point 0.1 Å from the highest Si atom", "note": "Its own record lists a doubt.", "r²SCAN": 8.31, "r²SCAN+rVV10": 8.16, "PBEsol": 7.85, "RPBE": 8.93}, {"member": "a point 0.1 Å from the middle of the widest gap between the top atoms", "note": "Its own record lists a doubt.", "r²SCAN": 7.21, "r²SCAN+rVV10": 7.01, "PBEsol": 6.78, "RPBE": 7.84}, {"member": "point 1 of an evenly scattered sequence", "note": "Its own record lists a doubt.", "r²SCAN": 5.44, "r²SCAN+rVV10": 5.32, "PBEsol": 5.06, "RPBE": 6.03}], "agreement": {"margin": 0.2, "all methods": {"on_each_member's_sign": {"agree": 3, "disagree": 0}, "on_each_pair's_order": {"agree": 3, "disagree": 0}}, "r²SCAN+rVV10 against r²SCAN": {"on_each_member's_sign": {"agree": 3, "disagree": 0}, "on_each_pair's_order": {"agree": 3, "disagree": 0}, "mean_difference": -0.157, "mean_absolute_difference_as_percent_of_the_mean_size": 2.2, "mean_absolute_difference_in_changes_between_members_as_percent_of_their_mean_size": 2.8}, "PBEsol against r²SCAN": {"on_each_member's_sign": {"agree": 3, "disagree": 0}, "on_each_pair's_order": {"agree": 3, "disagree": 0}, "mean_difference": -0.423, "mean_absolute_difference_as_percent_of_the_mean_size": 6.1, "mean_absolute_difference_in_changes_between_members_as_percent_of_their_mean_size": 2.8}, "RPBE against r²SCAN": {"on_each_member's_sign": {"agree": 3, "disagree": 0}, "on_each_pair's_order": {"agree": 3, "disagree": 0}, "mean_difference": 0.613, "mean_absolute_difference_as_percent_of_the_mean_size": 8.8, "mean_absolute_difference_in_changes_between_members_as_percent_of_their_mean_size": 1.4}}}]}